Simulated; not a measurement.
{"material": "amorphous Ge₂₈Si₁₅Se₃₄.₂Te₂₂.₈", "family": "chalcogenide glasses", "design": {"Ge": 28, "As": 0, "Sb": 0, "Si": 15, "Ga": 0, "chalcogens": {"Se": 60, "Te": 40}}, "nominal_atomic_percent": {"Ge": 28, "Si": 15, "Se": 34.2, "Te": 22.8}, "method": "One small cell of this glass, which a learned potential quenched from the melt. r²SCAN-D3 in the DFT code relaxed the atoms without spin, in a cell whose volume the potential had set, and HSE06 was run on the result. A gap lies between a cell's highest filled and lowest empty levels at Γ. The gap without tail states leaves about four orbitals per hundred atoms out of each band. The formation energy is from the elements' crystals, with no correction. The quench is many orders of magnitude faster than any real melt's, and the glass has no hydrogen or pores, so a deposited film may be denser or lighter. This composition may crystallise or unmix when it is really melted. In tests r²SCAN-D3 lowered the potential's resting cells by 20 to 75 meV/atom, so the potential's structures are approximate.", "check_against_measurements": "None of these values has been checked against measurements.", "atoms_in_the_cell": {"Ge": 23, "Se": 28, "Si": 12, "Te": 19}, "shows_crystalline_order": false, "formation_energy_ev_per_atom": -0.116, "r2scan_gap_ev": 0.633, "r2scan_gap_without_tail_states_ev": 1.399, "hse06_gap_ev": 0.914, "hse06_gap_without_tail_states_ev": 1.792, "relaxation": {"converged": true, "steps": 11, "energy_change_ev": -1.744, "largest_force_left_ev_per_angstrom": 0.054}, "structure_from_the_learned_potential": {"cubic_cell_side_angstrom": 13.635, "positions_angstrom": {"Ge": [[10.406, 9.989, 13.312], [10.718, 8.066, 1.237], [1.988, 10.982, 6.207], [3.68, 12.638, 1.138], [11.632, 12.134, 0.473], [3.365, 6.98, 12.783], [7.805, 6.928, 10.544], [10.135, 13.442, 11.286], [11.431, 10.873, 9.182], [9.457, 1.413, 7.404], [13.505, 1.995, 7.58], [13.041, 6.981, 1.276], [12.541, 1.975, 1.169], [7.735, 4.992, 3.376], [9.947, 0.339, 3.271], [0.053, 0.269, 5.726], [1.218, 0.103, 12.286], [10.092, 9.435, 10.872], [3.69, 6.596, 9.281], [4.81, 13.463, 11.555], [1.899, 11.427, 11.337], [2.124, 11.052, 8.795], [2.133, 12.832, 4.569]], "Se": [[5.057, 6.004, 11.103], [3.314, 1.357, 12.579], [7.668, 11.634, 4.539], [10.408, 0.65, 0.694], [9.545, 9.405, 6.905], [4.996, 13.359, 9.191], [5.165, 7.586, 0.776], [1.8, 2.07, 9.0], [13.567, 9.49, 8.626], [7.747, 9.408, 10.553], [7.011, 0.662, 12.011], [8.9, 13.005, 9.021], [9.106, 6.668, 0.089], [11.29, 2.656, 8.797], [0.275, 4.098, 6.478], [9.244, 8.417, 3.33], [12.792, 8.636, 4.847], [6.332, 4.049, 1.217], [10.409, 6.079, 6.03], [5.689, 6.195, 4.143], [4.35, 10.882, 2.798], [7.333, 6.587, 8.103], [9.516, 3.698, 11.842], [12.332, 12.561, 10.644], [2.605, 4.64, 13.359], [11.082, 11.654, 2.956], [6.182, 0.291, 1.81], [12.66, 5.902, 12.763]], "Si": [[8.955, 10.719, 2.861], [2.824, 4.818, 1.935], [5.651, 2.385, 2.713], [11.003, 2.13, 11.047], [13.372, 10.201, 6.422], [4.946, 5.779, 2.068], [10.582, 8.211, 5.258], [10.629, 5.026, 13.337], [7.054, 0.597, 9.729], [9.449, 7.256, 7.744], [1.802, 4.177, 8.137], [5.727, 12.477, 3.623]], "Te": [[0.772, 5.642, 3.118], [12.171, 1.689, 4.117], [7.429, 2.755, 8.564], [10.742, 7.01, 9.929], [3.168, 2.573, 3.105], [13.3, 2.458, 12.05], [4.175, 9.161, 8.66], [3.597, 8.973, 5.922], [11.797, 12.194, 6.537], [8.032, 10.749, 0.545], [4.318, 11.036, 12.502], [0.552, 12.977, 1.127], [7.181, 2.686, 4.66], [4.067, 4.91, 7.352], [1.159, 8.914, 0.927], [10.855, 4.063, 1.979], [0.259, 9.468, 12.05], [4.506, 13.591, 5.526], [1.237, 5.967, 9.813]]}}, "structure_relaxed_by_dft": {"cubic_cell_side_angstrom": 13.635, "positions_angstrom": {"Ge": [[10.526, 10.026, 13.295], [10.681, 8.032, 1.279], [2.06, 11.099, 6.374], [3.66, 12.488, 1.327], [11.772, 12.046, 0.604], [3.426, 7.021, 12.648], [7.729, 6.832, 10.647], [10.236, 13.329, 11.254], [11.521, 10.949, 9.113], [9.353, 1.297, 7.359], [13.477, 1.914, 7.557], [12.923, 6.851, 1.364], [12.748, 2.184, 1.125], [7.755, 5.012, 3.277], [10.035, 0.604, 3.063], [0.081, 0.29, 5.657], [1.148, 0.414, 11.923], [10.03, 9.519, 10.758], [3.726, 6.414, 9.218], [4.811, 13.35, 11.673], [1.756, 11.425, 11.601], [2.023, 10.732, 8.971], [2.193, 12.825, 4.6]], "Se": [[5.18, 5.954, 11.019], [3.425, 1.343, 12.646], [7.862, 11.915, 4.597], [10.746, 0.643, 0.514], [9.424, 9.402, 6.883], [4.989, 13.164, 9.3], [5.128, 7.584, 0.74], [1.81, 1.973, 8.922], [13.56, 9.349, 8.636], [7.681, 9.389, 10.714], [7.025, 0.513, 12.028], [8.905, 12.95, 8.946], [8.939, 6.713, 0.195], [11.259, 2.556, 8.614], [0.197, 4.046, 6.526], [9.22, 8.567, 3.357], [12.778, 8.676, 4.863], [6.216, 4.063, 1.317], [10.259, 6.118, 5.93], [5.779, 6.374, 4.145], [4.683, 10.762, 2.915], [7.263, 6.53, 8.159], [9.501, 3.808, 11.611], [12.504, 12.741, 10.386], [2.567, 4.725, 13.318], [11.166, 11.778, 3.048], [5.995, 0.29, 1.862], [12.417, 6.063, 12.802]], "Si": [[9.027, 10.912, 2.88], [2.753, 4.828, 1.911], [5.553, 2.425, 2.846], [10.997, 2.098, 10.973], [13.468, 10.206, 6.446], [4.839, 5.9, 2.175], [10.563, 8.276, 5.29], [10.425, 5.02, 13.348], [7.05, 0.483, 9.736], [9.326, 7.234, 7.741], [1.801, 4.144, 8.137], [5.774, 12.544, 3.767]], "Te": [[0.527, 5.31, 3.081], [12.187, 1.833, 4.206], [7.417, 2.674, 8.673], [10.761, 7.04, 9.819], [3.056, 2.648, 3.205], [13.197, 2.807, 11.974], [4.228, 9.014, 8.703], [3.935, 9.308, 5.957], [11.893, 12.195, 6.496], [8.137, 10.88, 0.568], [4.32, 10.921, 12.649], [0.651, 12.764, 0.795], [7.227, 2.656, 4.64], [3.996, 4.866, 7.174], [1.023, 8.737, 0.98], [10.663, 3.865, 1.907], [0.301, 9.229, 11.993], [4.574, 0.137, 5.596], [1.275, 5.906, 9.872]]}}, "run_times": ["a learned potential's quench at 0.5 K/ps in LAMMPS, 4 melts to a run, 4 runs (399 to 400 atoms): 6,033 to 6,313 s each on 4 vCPUs (AMD EPYC).", "a learned potential's quench of 6 small cells in LAMMPS (79 atoms): 357 s on 4 vCPUs (AMD EPYC).", "r²SCAN-D3 relaxation, 6 runs (79 to 82 atoms): 88 to 315 s each on 16 vCPUs (AMD EPYC, Intel Xeon).", "r²SCAN-D3 single point, 6 runs (79 to 82 atoms): 8 to 20 s each on 16 vCPUs (AMD EPYC, Intel Xeon).", "HSE06 single point, 6 runs (79 to 82 atoms): 28 to 82 s each on 16 vCPUs (AMD EPYC, Intel Xeon)."]}